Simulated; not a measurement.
{"formula": "Hf4VN4", "space_group": "I4/m", "property": "orbital make-up of the electronic states", "method": {"name": "r²SCAN, with Löwdin's projections of the states", "program": "our DFT code", "known_error": "In our tests on 61 crystals, our DFT code and VASP agreed within 0.05 eV on a centre and 1 point on a share nine times in ten, but another choice of orbitals often changes a share by 10 to 60% of itself, and typically moves a centre by 0.1 eV, or by 0.3 for an early metal's d and 0.7 for a metal's p."}, "notes": ["Our DFT code projects the states on free atoms' orbitals, made orthogonal by Löwdin's method, and our own script averages over energy, so counts and shares are approximate.", "A shell's centre is the mean energy of the middle 80% of its filled states, over all its element's atoms, and its marks are the means around their 10% and 90% points. Its count includes its share of the bonds, so a formally empty shell has one too.", "What a shell has below the lowest energy that is counted, as in the 2s bands of N, O and F, is left out, so its count can be short.", "Energies are from the Fermi level, and states are counted down to −12 eV. A shell may have gaps between its marks, so its centre is a mean and needn't be a level. Weight in a distant band can pull a mark far out, and the centre too.", "Densities of states are of both spins, and are converged to about 5%, except beside narrow peaks and in dips. Those at the Fermi level are averaged over about 0.1 eV, so beside a steep edge they take in its tail.", "The rest of the states lies in shells that aren't named, such as most elements' outer s, or in no orbital, as between the atoms. Most metals' empty p shells aren't projected on, so their neighbours' counts and shares take in part of that weight.", "These states are calculated without spin–orbit coupling, which would split Hf 5d.", "The remaining notes are on the crystal's structure and ground state.", "A non-collinear magnetic order, of which none was calculated, may be lower.", "r²SCAN can give a metal moments that are too large, or that the real one lacks, and can choose the wrong order."], "structure": {"cell": {"a": 6.986, "c": 4.528}, "sites": [["Hf", "8h", 0.1977, 0.3941, 0], ["V", "2a", 0, 0, 0], ["N", "8h", 0.0981, 0.7003, 0]], "relaxed_in": "r²SCAN", "starting_structure": "a guess, made by putting other elements into a known structure and scaling its cell"}, "values": {"filled_shells": {"Hf 5d": {"electrons_per_atom": 2.5, "centre_eV": -4.15, "lower_mark_eV": -7.3, "upper_mark_eV": -0.7}, "V 3d": {"electrons_per_atom": 3.7, "centre_eV": -1.86, "lower_mark_eV": -5.6, "upper_mark_eV": -0.5}, "N 2p": {"electrons_per_atom": 4.1, "centre_eV": -5.79, "lower_mark_eV": -7.4, "upper_mark_eV": -4.1}}, "states_at_the_fermi_level_per_eV_per_atom": 0.3, "mean_states_per_eV_per_atom_in_ranges_from_the_fermi_level": {"−1.5 to 0 eV": 0.36, "−0.3 to 0 eV": 0.25, "0 to 0.3 eV": 0.3, "0 to 1.5 eV": 0.39}, "shares_at_the_fermi_level_percent": {"Hf 5d": 53, "V 3d": 31, "N 2p": 11, "the rest": 6}, "states_at_the_fermi_level_per_eV_per_atom_of_its_element": {"Hf 5d": 0.35, "V 3d": 0.83, "N 2p": 0.07}}, "ground_state": {"method": "r²SCAN", "program": "our DFT code", "energy_above_hull_meV_per_atom": 114, "magnetic_order": "ferromagnetic"}, "notes_on_the_results": {"notes": ["Within 1.5 eV of the Fermi level the density of states, per eV and atom and averaged over about 0.1 eV, is highest (0.58) at the upper end of that range. Within 1.5 eV of the Fermi level it is lowest (0.24) at −0.20 eV."]}, "run_times": {"this_property": ["Our DFT code, r²SCAN single point with density of states (9 atoms, 9×9×9 k-mesh, 17×17×17 k-mesh for the density of states, spin-polarised): 85 s on 16 vCPUs (AMD EPYC)."]}}